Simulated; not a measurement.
{"material": "Im-3m V(110) on Ia-3 La₂O₃(110)", "family": "metals on semiconductors and insulators", "design": {"substrate": "La2O3 Ia-3", "film": "V", "fit": 1}, "method": "One abrupt interface between two stoichiometric slabs in vacuum, at 0 K, with the film strained to the substrate. Indices are on the axes of each space group's standard setting. Each crystal was relaxed beforehand in r²SCAN+rVV10 in VASP. The learned potential PET-MAD ranked its faces and endings, and with D3 chose the arrangement, and but for magnetic metals and some other magnets set the film's thinning and inner displacements and each slab's far face, which DFT holds as they are. r²SCAN+rVV10 in our DFT code (PAW, 480 eV, dipole correction) relaxed up to 6 Å on each side of the interface, and the same atoms of each slab alone, for up to three pairs of endings. The values are those of the pair with the highest work of separation less the cost of its two cuts, which is the potential's less what the bare slabs gain in DFT. Band edges are those of the unstrained bulk crystals in HSE06, plus any spin–orbit shift from r²SCAN in VASP, lined up by the atoms' potentials in each slab's middle, and followed to the interface along any field there.", "check_against_measurements": {"summary": "The barriers were compared with published measurements on 249 pairs, whatever face was measured and with a pair's two barriers related by its measured gap, and were 0.45 eV off for electrons and 0.53 for holes (root mean square), with the largest misses on wide gaps. Their differences between two substrates under one metal beat predicting none, though for electrons only narrowly without the gaps of over 5 eV, but those between two metals on one substrate didn't: they were 0.44 eV off against 0.38, though 70% of those measured at 0.2 eV or more had the right sign. The works were compared with those of 62 pairs, mostly from liquid drops on ceramics or glass and then raised by 28% (the median by which the solid metals' calculated surface energies exceed their liquids' measured surface tensions), and were 0.76 J/m² too high on average, most of all on nitrides, SiC and diamond, and their differences were worse than predicting none (1.04 against 0.54 J/m²). The dipole is unchecked. Where two metals' barriers were calculated to differ by 0.65 eV or more, the measured difference was typically a third of that, so a ranking of metals is the calculation's, and may not hold in real contacts. The 25 electron barriers that were calculated at 0.6 eV or less, with 1.5 eV or more for holes, were 0.5 eV too low on average. About a fifth of the library was added after this comparison: most of its magnets, ordered alloys and semimetals, every crystal of over 24 atoms, and those with Pr, Nd or a noble gas. Eleven electron barriers with those metals, seven of them Cr's, were then 0.77 eV off, or 0.43 without Cr on BN, which was 2.2 eV too low. Three more were stopped unfinished.", "properties": {"electron barrier": {"bar": "missed, with an error in a change of substrate of 0.63 eV, against a bar of 0.40 and 1.31 for predicting no change", "least_change_taken_as_resolved": "0.65 eV"}, "hole barrier": {"bar": "missed, with an error in a change of substrate of 0.80 eV, against a bar of 0.40 and 1.71 for predicting no change", "least_change_taken_as_resolved": "0.8 eV"}}, "failed": {"a barrier's change between two metals on one substrate": "an error of 0.44 eV, against a bar of 0.40 and 0.38 for predicting no change", "work of separation": "an error in a change of 1.04 J/m², against a bar of 0.45 and 0.54 for predicting no change"}}, "known_limit": "Against measurements of liquid metals on crystals with a gap, this method's works of separation did worse than predicting no change. They are those of ideal, clean faces, and can be many times the measured ones, above all on diamond, SiC and nitrides.", "warnings": ["V is taken to have no magnetic order, and so has no spin here, whether or not r²SCAN would give it a moment.", "Only those faces of La₂O₃ that have small cells were tried, so it may have one of lower energy.", "Nothing tests how far the two crystals would react in time, or whether this interface could be grown. Other faces, endings or oxygen contents can give very different values."], "substrate": {"formula": "La2O3", "space_group": "Ia-3", "lattice_lengths_A": [11.335, 11.335, 11.335], "face": "(110)", "cells_in_the_ending": 1, "outer_planes_before_relaxing": "LaO₃, La₃O₃ at 0.4 Å, La₃O₄ at 2.2 Å, LaO₂ at 2.5 Å", "on_the_relaxed_bare_face": "each element's outermost atom lies at a depth of 0.0 Å for O and 0.1 Å for La", "hse06_gap_eV": 4.91, "r2scan_rvv10_gap_without_spin_orbit_coupling_eV": 3.78, "spin_orbit_coupling_included": true, "bare_ionisation_energy_eV": 5.17, "bare_electron_affinity_eV": 0.26}, "film": {"formula": "V", "space_group": "Im-3m", "lattice_lengths_A": [2.979, 2.979, 2.979], "face": "(110)", "cells_in_the_ending": 1, "outer_planes_before_relaxing": "V, V at 2.1 Å", "note": "The lattice lengths are the unstrained crystal's, and the bare levels the strained film's.", "bare_work_function_eV": 5.31}, "fit": "16 cells of V(110) on 1 of La₂O₃(110), with [1-11] along [1-1-1], in 90.8 Å² and 196 atoms; the film is strained by −4.9% and −4.9% in the plane and +6.3% along its normal", "values": {"electron_barrier_eV": 0.74, "hole_barrier_eV": 4.17, "work_of_separation_J_per_m2": 1.83, "shortest_distance_across_A": 1.86, "interface_dipole_eV": 4.31}, "standard_errors": {"electron_barrier_eV": 0.07, "hole_barrier_eV": 0.07, "interface_dipole_eV": 0.01, "shortest_distance_across_A": 0.01}, "definitions": {"electron_barrier_eV": "The substrate's conduction edge less the Fermi level.", "hole_barrier_eV": "The Fermi level less the substrate's valence edge.", "work_of_separation_J_per_m2": "The energy to part the interface into two relaxed slabs, with the film still strained.", "shortest_distance_across_A": "The shortest distance between an atom of the substrate and one of the film.", "interface_dipole_eV": "How far joining raises the film's levels against the substrate's, from where a common vacuum level puts them.", "standard_errors": "Rough allowances for tied endings, a field in a slab, charge in r²SCAN's bands or a semimetal's gap on the k-mesh. They aren't statistical, and leave out the method's own error."}, "search": ["the learned potential PET-MAD, with D3's dispersion, relaxed 32 placings of 2 pairs of endings, and has a work of separation of 2.12 J/m² for this one", "La₂O₃ ends, before relaxing and in one cell of its face, in LaO₃, La₃O₃ at 0.4 Å, La₃O₄ at 2.2 Å, LaO₂ at 2.5 Å"], "other_endings": ["in the same DFT with La₂O₃ ending in La₃O₄, LaO₂ at 0.4 Å, LaO₃ at 2.0 Å, La₃O₃ at 2.4 Å, which ranks 0.01 J/m² behind: electron barrier 0.87 eV, hole barrier 4.04 eV, dipole +4.30 eV and work of separation 1.82 J/m², with a bare ionisation energy of 5.04 eV for La₂O₃ and V–O nearest across (its joined cell's furthest atom, of V, moved 0.63 Å)", "another pair of endings ties with the first, in this ranking or in the potential's alone, so its values could have come first"], "bonding": "shortest distance across 1.86 Å (V–O, the film's atom first); contacts within 1.17 times their covalent radii and 0.7 Å of both atoms' shortest: V–O 6.6 per nm² at 1.86–1.94 Å, V–La 4.4 per nm² at 2.74–2.98 Å", "structure": {"cell_A": [[9.816, 0.0, 0.0], [-3.272, 9.255, 0.0], [0.0, 0.0, 44.8]], "symbols": "La O O O La La O O O La O La O O La La O O La O La O O O La La O O O La O La O O La La O O La O La O O O La La O O O La O La O O La La O O La O La O O O La La O O O La O La O O La La O O La O La O O O La La O O O La O La O O La La O O La O V V V V V V V V V V V V V V V V V V V V V V V V V V V V V V V V V V V V V V V V V V V V V V V V V V V V V V V V V V V V V V V V V V V V V V V V V V V V V V V V V V V V V V V V V V V V V V V V", "substrate_atoms": 100, "positions_from_the_learned_potential_A": [[1.87, 5.61, 6.66], [5.87, 8.56, 6.76], [5.57, 0.93, 6.71], [4.21, 5.54, 6.85], [4.71, 3.2, 6.9], [-1.84, 7.83, 6.87], [6.94, 3.51, 7.16], [2.18, 3.46, 7.07], [-0.43, 5.98, 6.95], [7.86, 1.27, 7.07], [-0.83, 9.18, 8.38], [4.75, 7.07, 8.46], [2.24, 6.88, 8.54], [-0.58, 2.4, 8.69], [-1.57, 4.6, 8.68], [1.6, 9.25, 8.74], [7.16, 6.83, 8.79], [4.27, 2.35, 9.02], [1.77, 2.19, 9.0], [7.27, 0.12, 9.03], [-1.45, 7.96, 10.58], [7.11, 3.47, 10.61], [4.34, 5.98, 10.6], [-0.54, 5.66, 10.72], [1.82, 6.04, 10.77], [8.34, 1.43, 10.77], [2.22, 3.69, 10.85], [0.87, 8.36, 10.91], [0.89, 0.88, 10.93], [4.74, 3.62, 10.98], [4.17, 9.25, 12.45], [7.99, 4.76, 12.53], [-2.49, 7.17, 12.54], [4.06, 2.02, 12.67], [4.91, 6.94, 12.76], [1.64, 2.31, 12.76], [-0.78, 2.61, 12.84], [2.49, 6.72, 12.97], [1.82, 9.12, 12.98], [5.65, 4.64, 13.06], [8.37, 1.02, 14.53], [2.38, 3.73, 14.6], [-0.9, 5.52, 14.62], [1.04, 0.95, 14.69], [-1.82, 7.83, 14.76], [4.72, 3.21, 14.76], [0.55, 8.24, 14.83], [5.5, 7.94, 14.9], [5.99, 1.17, 14.92], [1.45, 5.92, 14.99], [5.76, 4.56, 16.46], [1.45, 2.45, 16.53], [8.77, 2.27, 16.55], [2.72, 7.07, 16.67], [4.91, 0.0, 16.76], [-1.64, 4.63, 16.76], [3.82, 2.18, 16.85], [-2.23, 6.98, 16.97], [5.09, 6.81, 16.99], [0.78, 4.7, 17.06], [5.09, 3.34, 18.54], [0.55, 8.09, 18.61], [1.04, 1.32, 18.62], [5.99, 1.01, 18.7], [8.37, 1.42, 18.77], [1.82, 6.05, 18.77], [5.5, 8.3, 18.83], [7.44, 3.73, 18.91], [4.17, 5.53, 18.92], [-1.82, 8.23, 18.99], [0.89, 4.65, 20.48], [4.73, 0.13, 20.51], [4.08, 2.53, 20.56], [7.33, 6.69, 20.72], [1.65, 2.34, 20.68], [4.91, 6.95, 20.73], [2.48, 7.25, 20.9], [9.06, 2.09, 21.02], [-1.45, 4.52, 20.93], [2.38, 0.03, 21.18], [1.81, 5.66, 22.55], [5.67, 8.33, 22.66], [5.71, 0.94, 22.55], [4.29, 5.54, 22.6], [4.74, 3.22, 22.74], [-1.83, 7.86, 22.83], [7.12, 3.6, 22.77], [2.25, 3.36, 22.77], [-0.55, 5.86, 22.89], [7.98, 1.25, 23.03], [-0.9, 9.12, 24.8], [4.74, 6.96, 24.46], [2.29, 6.82, 24.74], [-0.69, 2.34, 24.88], [-1.59, 4.6, 24.59], [1.53, 9.11, 24.49], [7.07, 6.65, 24.9], [4.11, 2.16, 24.84], [1.67, 2.13, 24.63], [3.92, 9.16, 24.94], [7.28, 3.32, 38.14], [6.46, 2.17, 36.01], [7.28, 3.33, 33.78], [6.47, 2.16, 31.53], [7.29, 3.33, 29.39], [6.52, 2.24, 27.19], [-0.08, 3.32, 38.14], [8.91, 2.17, 36.01], [-0.09, 3.33, 33.78], [8.92, 2.16, 31.56], [-0.04, 3.31, 29.39], [9.02, 2.21, 26.77], [2.37, 3.32, 38.14], [1.55, 2.17, 36.01], [2.37, 3.33, 33.78], [1.57, 2.15, 31.56], [2.4, 3.34, 29.41], [1.75, 2.08, 27.43], [4.82, 3.32, 38.14], [4.01, 2.17, 36.01], [4.82, 3.33, 33.78], [4.02, 2.16, 31.56], [4.83, 3.31, 29.32], [4.18, 2.26, 26.69], [6.46, 5.63, 38.14], [5.64, 4.48, 36.01], [6.46, 5.64, 33.78], [5.64, 4.48, 31.58], [6.42, 5.66, 29.39], [5.61, 4.54, 27.3], [-0.9, 5.63, 38.14], [8.1, 4.48, 36.01], [-0.9, 5.64, 33.78], [8.09, 4.48, 31.59], [-0.91, 5.64, 29.4], [8.11, 4.5, 27.43], [1.55, 5.63, 38.14], [0.73, 4.48, 36.01], [1.55, 5.64, 33.78], [0.74, 4.48, 31.58], [1.56, 5.66, 29.32], [0.79, 4.44, 27.31], [4.01, 5.63, 38.14], [3.19, 4.48, 36.01], [4.0, 5.64, 33.78], [3.19, 4.48, 31.58], [3.99, 5.62, 29.42], [3.2, 4.49, 27.21], [5.64, 7.95, 38.14], [4.82, 6.79, 36.01], [5.64, 7.95, 33.78], [4.81, 6.82, 31.56], [5.62, 7.98, 29.31], [4.61, 6.86, 27.43], [-1.72, 7.95, 38.14], [7.28, 6.79, 36.01], [-1.72, 7.95, 33.78], [7.27, 6.81, 31.56], [-1.74, 7.95, 29.24], [7.13, 6.79, 26.76], [0.73, 7.95, 38.14], [-0.08, 6.79, 36.01], [0.73, 7.95, 33.78], [-0.09, 6.81, 31.54], [0.69, 7.93, 29.28], [-0.13, 6.75, 27.2], [3.19, 7.95, 38.14], [2.37, 6.79, 36.01], [3.19, 7.95, 33.78], [2.36, 6.8, 31.56], [3.15, 7.98, 29.31], [2.21, 6.69, 26.61], [8.1, 1.01, 38.14], [4.01, 9.11, 36.01], [8.09, 1.01, 33.78], [4.01, 9.12, 31.55], [8.11, 1.02, 29.25], [3.98, 9.2, 26.78], [0.73, 1.01, 38.14], [6.46, 9.11, 36.01], [0.73, 1.01, 33.78], [6.46, 9.11, 31.51], [0.74, 0.98, 29.31], [6.44, 9.12, 27.2], [3.19, 1.01, 38.14], [-0.9, 9.11, 36.01], [3.19, 1.01, 33.78], [-0.91, 9.1, 31.55], [3.22, 0.97, 29.32], [-0.94, 9.0, 26.72], [5.64, 1.01, 38.14], [1.55, 9.11, 36.01], [5.64, 1.01, 33.78], [1.55, 9.11, 31.51], [5.68, 1.03, 29.28], [1.52, 9.11, 27.37]], "relaxed_positions_A": [[1.87, 5.61, 6.66], [5.87, 8.56, 6.76], [5.57, 0.93, 6.71], [4.21, 5.54, 6.85], [4.71, 3.2, 6.9], [-1.84, 7.83, 6.87], [6.94, 3.51, 7.16], [2.18, 3.46, 7.07], [-0.43, 5.98, 6.95], [7.86, 1.27, 7.07], [-0.83, 9.18, 8.38], [4.75, 7.07, 8.46], [2.24, 6.88, 8.54], [-0.58, 2.4, 8.69], [-1.57, 4.6, 8.68], [1.6, 9.25, 8.74], [7.16, 6.83, 8.79], [4.27, 2.35, 9.02], [1.77, 2.19, 9.0], [7.27, 0.12, 9.03], [-1.45, 7.96, 10.58], [7.11, 3.47, 10.61], [4.34, 5.98, 10.6], [-0.54, 5.66, 10.72], [1.82, 6.04, 10.77], [8.34, 1.43, 10.77], [2.22, 3.69, 10.85], [0.87, 8.36, 10.91], [0.89, 0.88, 10.93], [4.74, 3.62, 10.98], [4.17, 9.25, 12.45], [7.99, 4.76, 12.53], [-2.49, 7.17, 12.54], [4.06, 2.02, 12.67], [4.91, 6.94, 12.76], [1.64, 2.31, 12.76], [-0.78, 2.61, 12.84], [2.49, 6.72, 12.97], [1.82, 9.12, 12.98], [5.65, 4.64, 13.06], [8.37, 1.02, 14.53], [2.38, 3.73, 14.6], [-0.9, 5.52, 14.62], [1.04, 0.95, 14.69], [-1.82, 7.83, 14.76], [4.72, 3.21, 14.76], [0.55, 8.24, 14.83], [5.5, 7.94, 14.9], [5.99, 1.17, 14.92], [1.45, 5.92, 14.99], [5.76, 4.56, 16.46], [1.45, 2.45, 16.53], [8.77, 2.27, 16.55], [2.72, 7.07, 16.67], [4.91, 0.0, 16.76], [-1.64, 4.63, 16.76], [3.82, 2.18, 16.85], [-2.23, 6.98, 16.97], [5.09, 6.81, 16.99], [0.78, 4.7, 17.06], [5.09, 3.34, 18.54], [0.55, 8.09, 18.61], [1.04, 1.32, 18.62], [5.99, 1.01, 18.7], [8.37, 1.42, 18.77], [1.82, 6.05, 18.77], [5.5, 8.3, 18.83], [7.44, 3.73, 18.91], [4.17, 5.53, 18.92], [-1.82, 8.23, 18.99], [0.89, 4.64, 20.46], [4.72, 0.14, 20.53], [4.08, 2.55, 20.56], [7.33, 6.68, 20.69], [1.65, 2.33, 20.72], [4.91, 6.95, 20.75], [2.48, 7.25, 20.88], [9.05, 2.07, 21.0], [-1.45, 4.5, 20.96], [2.38, 0.03, 21.17], [1.83, 5.65, 22.56], [5.66, 8.31, 22.65], [5.71, 0.92, 22.56], [4.3, 5.53, 22.59], [4.75, 3.22, 22.82], [-1.84, 7.85, 22.85], [7.15, 3.59, 22.8], [2.23, 3.35, 22.82], [-0.55, 5.86, 22.88], [7.98, 1.24, 23.06], [-0.92, 9.1, 24.82], [4.74, 6.93, 24.49], [2.27, 6.79, 24.69], [-0.71, 2.33, 24.9], [-1.55, 4.62, 24.65], [1.53, 9.09, 24.52], [7.08, 6.69, 24.89], [4.12, 2.12, 24.83], [1.68, 2.17, 24.73], [3.93, 9.14, 24.95], [7.27, 3.31, 38.23], [6.45, 2.16, 36.11], [7.27, 3.32, 33.88], [6.47, 2.12, 31.6], [7.27, 3.33, 29.46], [6.51, 2.25, 27.29], [-0.09, 3.31, 38.23], [8.91, 2.16, 36.11], [-0.09, 3.32, 33.88], [8.92, 2.17, 31.64], [-0.06, 3.3, 29.43], [8.99, 2.2, 26.83], [2.36, 3.31, 38.23], [1.54, 2.16, 36.11], [2.36, 3.32, 33.88], [1.57, 2.1, 31.63], [2.38, 3.32, 29.49], [1.76, 2.06, 27.47], [4.82, 3.31, 38.23], [4.0, 2.16, 36.11], [4.81, 3.32, 33.88], [4.02, 2.15, 31.64], [4.82, 3.3, 29.38], [4.2, 2.21, 26.72], [6.45, 5.63, 38.23], [5.63, 4.47, 36.11], [6.45, 5.63, 33.88], [5.62, 4.48, 31.67], [6.41, 5.66, 29.42], [5.56, 4.54, 27.31], [-0.91, 5.63, 38.23], [8.09, 4.47, 36.11], [-0.91, 5.63, 33.88], [8.08, 4.48, 31.66], [-0.91, 5.62, 29.48], [8.07, 4.51, 27.45], [1.55, 5.63, 38.23], [0.73, 4.47, 36.11], [1.54, 5.63, 33.88], [0.73, 4.47, 31.67], [1.55, 5.64, 29.38], [0.79, 4.4, 27.35], [4.0, 5.63, 38.23], [3.18, 4.47, 36.11], [4.0, 5.63, 33.88], [3.18, 4.47, 31.66], [3.99, 5.6, 29.51], [3.17, 4.45, 27.25], [5.64, 7.94, 38.23], [4.82, 6.79, 36.11], [5.63, 7.95, 33.88], [4.79, 6.85, 31.62], [5.6, 7.96, 29.38], [4.57, 6.81, 27.46], [-1.73, 7.94, 38.23], [7.27, 6.79, 36.11], [-1.73, 7.95, 33.88], [7.25, 6.79, 31.63], [-1.76, 7.95, 29.28], [7.11, 6.78, 26.79], [0.73, 7.94, 38.23], [-0.09, 6.79, 36.11], [0.72, 7.95, 33.88], [-0.11, 6.83, 31.6], [0.67, 7.91, 29.38], [-0.15, 6.66, 27.3], [3.18, 7.94, 38.23], [2.36, 6.79, 36.11], [3.18, 7.95, 33.88], [2.34, 6.79, 31.64], [3.12, 7.96, 29.32], [2.17, 6.64, 26.59], [8.09, 1.0, 38.23], [4.0, 9.1, 36.11], [8.09, 1.01, 33.88], [3.99, 9.11, 31.63], [8.08, 1.01, 29.3], [3.95, 9.18, 26.8], [0.73, 1.0, 38.23], [6.45, 9.1, 36.11], [0.72, 1.01, 33.88], [6.44, 9.11, 31.57], [0.72, 1.0, 29.4], [6.41, 9.12, 27.38], [3.18, 1.0, 38.23], [-0.91, 9.1, 36.11], [3.18, 1.01, 33.88], [-0.91, 9.09, 31.63], [3.22, 0.96, 29.33], [-0.95, 8.96, 26.72], [5.64, 1.0, 38.23], [1.54, 9.1, 36.11], [5.63, 1.01, 33.88], [1.54, 9.11, 31.56], [5.66, 1.02, 29.36], [1.5, 9.04, 27.43]], "largest_force_eV_per_A": 0.055}, "run_times": ["structure search with the learned potential PET-MAD and D3 (196 atoms): 442 s on 16 vCPUs (AMD EPYC).", "r²SCAN+rVV10 potentials and edges of a bulk crystal in our DFT code (40 atoms): 14 s on 16 vCPUs (AMD EPYC).", "HSE06 band edges of a bulk crystal in our DFT code (40 atoms): 18 s on 60 vCPUs (AMD EPYC).", "r²SCAN+rVV10 relaxation of a slab in our DFT code (196 atoms): 4,333 s on 16 vCPUs (Intel Xeon).", "r²SCAN+rVV10 relaxation of a slab in our DFT code, 5 runs (96 to 196 atoms): 123 to 1,727 s each on 16 vCPUs (Intel Xeon).", "r²SCAN+rVV10 single point of a slab in our DFT code, 2 runs (196 atoms): 326 to 753 s each on 60 vCPUs (AMD EPYC).", "r²SCAN+rVV10 single point of a slab in our DFT code, 3 runs (96 to 100 atoms): 247 to 359 s each on 16 vCPUs (Intel Xeon)."]}